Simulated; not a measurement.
{"property": "local vibrational modes of a defect", "host": "monoclinic HfO₂", "formula": "HfO2", "defect": "N on a site of O paired with Sc on a site of Hf", "symbol": "N_O–Sc_Hf", "charge": "+1", "space_group_of_the_host": "P2_1/c", "series": ["Local modes of N on a site of O paired with another defect, in monoclinic HfO₂", "Local modes of N_O–Sc_Hf in monoclinic HfO₂, by charge", "Local modes of N_O–Sc_Hf(+1) across hosts"], "method": "Every value is calculated by DFT, and not measured, in the plane-wave PAW program VASP 6.6.1, and is in the meta-GGA r²SCAN unless it's under another method's name. The cell has 96 sites, on the lattice of r²SCAN in our DFT code, with one mean-value k-point, a cutoff of 500 eV and the PAW files Hf_sv_GW, N_GW_new, O_GW_new and Sc_sv_GW. Its charge has a uniform background, and its forces no correction for that. Each run began with a rough one in PBEsol, from neutral atoms, whose mismatch in charge can set off a BRMIX warning there. The form and spin that it starts from were the lowest at this charge in HSE06, in a search of many sites, shapes and spins in our DFT code, on an earlier build, in which this charge is stable for some Fermi levels. That leaves out states whose carrier spreads into the host's bands. Such a search misses a lower form in about 4% of cases. r²SCAN relaxed that start, and moved the light atom (N#1) by ±0.02 Å along three axes. The other force constants began as the perfect supercell's in r²SCAN, with guessed springs for new bonds. Those that a local mode needs were then calculated, by further moves along it, until at least 95% of it lay along calculated moves. That analysis is by our own code. To compare methods, the screened hybrid HSE06 and the GGAs PBEsol and RPBE were each set to relax the defect in that cell, and to move it there along the highest of those modes, up to three (only the highest of a degenerate set), allowing for a small change in their shape. All keep that one lattice. Each method's own would change its values. There is no dispersion term, spin–orbit coupling, temperature or zero-point expansion of the lattice.", "lab_check": "For modes of heavier atoms, r²SCAN passed a check against 45 measured lines in semiconductors, with none in an oxide. It found no mode for one. Its harmonic values of the rest were 2.0% off on average and 9% at worst, and its changes between defects in one host were 8% off, with the right sign in 269 of the 270 that were over 3%. HSE06 was about 2% off, and PBEsol and RPBE 3 to 4% too low. Over both H and heavier atoms, 45 isotope shifts were 4.6% off. Most of the measured lines were read in abstracts, reviews and tables, and no mode in a gap of the host's bands was among them.", "known_error": "In 95 defects in oxides, nitrides and other crystals with wide gaps, a cell of about twice this size changed local modes by 0.5% on average and 2.6% at most, but for one that relaxed otherwise. A 2×2×2 k-mesh changed those of about 120 defects by 0.2% on average and 3% at most. Harder PAW files at 950 eV changed 115 defects' modes by 0.5% on average and 7% at most. Moving every atom changed three defects' by at most 0.2%. A mode near a band's edge can count as local in one cell and not in another, and one can be missed if it's weakly localised, above all in a gap, or if it lies mostly on a displaced neighbour. Under 1,000 cm⁻¹ HSE06's values, which come from its forces, are now and then rough. ", "definitions": "A local mode here lies outside the perfect crystal's phonon bands (over 1% above their top, or in a gap and 2.5% clear of them), and has at least 30% of its kinetic energy on the light atoms and their neighbours. The defect's other atoms may have modes of their own, which are given apart, and only where they were calculated and lie over 2% above the bands. The point group is that of the atoms within about 3 Å of the defect, to 0.05 Å. Modes that it makes degenerate are given as one, at their mean, since the cell's shape and its k-points can split them, and can lower the point group too. Wavenumbers are harmonic unless they're called anharmonic, and are for each element's commonest isotope. Whether a mode shows in infrared absorption or Raman scattering isn't calculated. A light atom's force constants and own wavenumbers are with every other atom held, along its three principal axes, and aren't lines of a spectrum. Its quartiles are those of the wavenumbers among which its kinetic energy along that axis is shared once all atoms move. Inside the host's bands these are rough, since they rest mostly on the perfect crystal's force constants, and are no sharp lines. A small v is a vacancy.", "structure_in_r²SCAN": {"shape": "One N lies 0.87 Å from a 3-fold site of O, with 1 O at 1.40 Å, 1 Sc at 2.13 Å and 1 Hf at 2.22 Å. One Sc lies on a 7-fold site of Hf, with 6 O at 2.05 to 2.28 Å and 1 N at 2.13 Å. Those two atoms are 2.13 Å apart.", "point_group": "C1", "atoms_Å": {"N#1": "0.000 0.000 0.000", "O#2": "-0.156 0.421 1.329", "Sc#3": "-1.323 1.656 -0.184", "Hf#4": "1.831 -1.157 -0.505"}, "largest_force_left_eV/Å": 0.007}, "electrons_in_r²SCAN": {"net_spin_μB": 1, "moments_in_the_atoms'_spheres_μB": {"N#1": 0.59, "O#2": 0.09}, "least_gap_within_one_spin_at_the_k_point_eV": 1.9, "energies_of_other_net_spins_above_it_unrelaxed_eV": {"3 μB": 3.86}}, "top_of_the_host's_phonon_bands_in_r²SCAN": "820 cm⁻¹, from the force constants of a perfect cell of 144 sites. Those lack the long-range field of the longest longitudinal optical waves, which may lie higher, or in a gap. Without that field a gap among the optical bands can also close, and a mode in it then isn't listed.", "local_modes": [{"r²SCAN_wavenumber_cm⁻¹": 964, "degeneracy": 1, "lies": "18% above the host's phonon bands", "motion": "It mainly stretches O#2–N#1.", "shares_of_its_kinetic_energy": {"N#1": 0.56, "O#2": 0.43}, "moves_for_a_longest_of_1": {"N#1": "0.21 -0.40 -0.89", "O#2": "-0.06 0.24 0.79"}, "changes_of_bonds_with_those_moves": {"N#1–O#2": 1.81, "N#1–Sc#3": 0.37, "N#1–Hf#4": -0.59}, "isotopes_in_r²SCAN": [{"change": "¹⁵N in place of ¹⁴N at N#1", "wavenumber_cm⁻¹": 946, "shift_cm⁻¹": -17.9}, {"change": "¹⁸O in place of ¹⁶O at O#2", "wavenumber_cm⁻¹": 941, "shift_cm⁻¹": -23.3}], "by_method_cm⁻¹": {"r²SCAN": 964, "HSE06": 1040, "PBEsol": 987, "RPBE": 953, "r²SCAN on a shifted 2×2×2 k-mesh": 967}, "methods'_range_as_%_of_their_mean": 8.8}], "light_atoms_in_r²SCAN": [{"atom": "N#1", "neighbours_Å": {"O#2": 1.403, "Sc#3": 2.127, "Hf#4": 2.224}, "principal_axes": [{"axis": "-0.33 0.50 0.80", "force_constant_eV/Å²": 29.2, "own_wavenumber_cm⁻¹": 753, "quartiles_cm⁻¹": [270, 960, 960]}, {"axis": "-0.75 0.38 -0.54", "force_constant_eV/Å²": 15.5, "own_wavenumber_cm⁻¹": 548, "quartiles_cm⁻¹": [420, 580, 630]}, {"axis": "0.58 0.78 -0.24", "force_constant_eV/Å²": 5.55, "own_wavenumber_cm⁻¹": 328, "quartiles_cm⁻¹": [250, 320, 370]}]}], "bonds_by_method_Å": {"N#1–O#2": {"r²SCAN": 1.403, "HSE06": 1.382, "PBEsol": 1.388, "RPBE": 1.406, "r²SCAN on a shifted 2×2×2 k-mesh": 1.403}}, "host_crystal": {"primitive_cell_Å": ["5.1136 0.0000 -0.0068", "0.0000 5.1816 0.0000", "-0.8647 0.0000 5.2237"], "supercell_matrices": {"96 sites": [[0, 0, -2], [2, 0, 1], [-1, -2, 0]]}}, "run_times": ["r²SCAN relaxation, force constants and local modes, in VASP, in the small cell (96 atoms): 3,346 s on 32 vCPUs (AMD EPYC).", "HSE06 relaxation and displacements, in VASP, in the small cell (96 atoms): 6,346 s on 32 vCPUs (Intel Xeon).", "PBEsol relaxation and displacements, in VASP, in the small cell (96 atoms): 554 s on 32 vCPUs (Intel Xeon).", "RPBE relaxation and displacements, in VASP, in the small cell (96 atoms): 1,261 s on 32 vCPUs (AMD EPYC).", "r²SCAN relaxation and displacements, in VASP, in the small cell, on a 2×2×2 k-mesh (96 atoms): 1,524 s on 32 vCPUs (AMD EPYC).", "r²SCAN single point at another spin, in VASP, in the small cell (96 atoms): 160 s on 32 vCPUs (AMD EPYC)."]}